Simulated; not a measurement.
{"series": "Ni at the grain boundaries of Cu (fcc)", "what_changes": "the boundary", "about": "These values are gathered from the members' own records, and the series may have further members that aren't given here. A pair of members is compared in the methods that have both. The methods disagree on it if two put it in opposite orders, each by more than any stated margin, and it's otherwise too close to tell if one is within that margin. Signs are counted likewise. A percentage is null where the mean size is within the margin. Agreement between methods doesn't show that they're right.", "quantities": [{"quantity": "segregation energy, in eV: the guest's lowest form at the boundary less its lowest in the bulk, so negative where it's bound", "methods_and_checks": ["r²SCAN relaxations, from a learned potential's search, with the other methods as single points on those structures, scaled to their own lattices. They're at 0 K, with one guest in a small periodic cell. In our tests on 14 cases in metals, twice the area moved the lowest segregation energy by 0.04 eV on average (6% of the mean size, and at most 0.20 eV), and the change in the work of separation by 0.05 eV on average (5% of the mean size, and at most 0.39 eV). Harder searches on other potentials found a form over 0.05 eV lower, in the bulk or at the boundary, in none of 40 random cases, and on the faces in 1 of 40. This sort missed its lab check, of segregation energies in metals. Differences between guests' enthalpies in one metal were off by 0.43 eV, or 139% of their measured size. The median of three of our higher-energy boundaries stood for a polycrystal. Ours is the lowest site's energy at 0 K, while a measurement is made hot, and averages over many sites."], "members": [{"member": "Σ3 (111)[1-10] symmetric tilt boundary", "r²SCAN": 0.01, "PBEsol": 0.01, "RPBE": 0.01}, {"member": "Σ11 (113)[1-10] symmetric tilt boundary", "r²SCAN": 0.02, "PBEsol": 0.02, "RPBE": 0.02}, {"member": "Σ7 (111) twist boundary", "r²SCAN": 0.02, "PBEsol": 0.02, "RPBE": 0.01}, {"member": "Σ3 (112)[1-10] symmetric tilt boundary", "r²SCAN": -0.02, "PBEsol": -0.01, "RPBE": -0.02}, {"member": "Σ9 (114)[1-10] symmetric tilt boundary", "r²SCAN": 0.01, "PBEsol": 0.01, "RPBE": 0.0}, {"member": "Σ9 (111)/(-1-15)[1-10] asymmetric tilt boundary", "r²SCAN": 0.0, "PBEsol": 0.0, "RPBE": -0.01}, {"member": "Σ27 (115)[1-10] symmetric tilt boundary", "r²SCAN": -0.03, "PBEsol": -0.02, "RPBE": -0.03}, {"member": "Σ11 (332)[1-10] symmetric tilt boundary", "r²SCAN": 0.0, "PBEsol": 0.0, "RPBE": 0.0}, {"member": "Σ5 (001) twist boundary", "r²SCAN": 0.01, "PBEsol": 0.02, "RPBE": 0.01}, {"member": "Σ13 (320)[001] symmetric tilt boundary", "r²SCAN": 0.0, "PBEsol": 0.0, "RPBE": 0.0}, {"member": "Σ9 (221)[1-10] symmetric tilt boundary", "r²SCAN": 0.0, "PBEsol": 0.0, "RPBE": 0.0}, {"member": "Σ19 (331)[1-10] symmetric tilt boundary", "r²SCAN": -0.04, "PBEsol": -0.04, "RPBE": -0.04}, {"member": "Σ13 (431)[-111] symmetric tilt boundary", "r²SCAN": 0.02, "PBEsol": 0.02, "RPBE": 0.02}, {"member": "Σ13 (510)[001] symmetric tilt boundary", "r²SCAN": 0.01, "PBEsol": 0.01, "RPBE": 0.0}, {"member": "Σ7 (321)[-111] symmetric tilt boundary", "r²SCAN": 0.01, "PBEsol": 0.01, "RPBE": 0.01}, {"member": "Σ5 (310)[001] symmetric tilt boundary", "r²SCAN": 0.0, "PBEsol": 0.0, "RPBE": 0.0}, {"member": "Σ17 (410)[001] symmetric tilt boundary", "r²SCAN": 0.0, "PBEsol": 0.01, "RPBE": 0.0}, {"member": "Σ5 (210)[001] symmetric tilt boundary", "r²SCAN": 0.0, "PBEsol": 0.01, "RPBE": 0.0}], "agreement": {"margin": 0.05, "all methods": {"on_each_member's_sign": {"agree": 0, "disagree": 0, "too_close_to_tell": 18}, "on_each_pair's_order": {"agree": 2, "disagree": 0, "too_close_to_tell": 151}}, "PBEsol against r²SCAN": {"on_each_member's_sign": {"agree": 0, "disagree": 0, "too_close_to_tell": 18}, "on_each_pair's_order": {"agree": 3, "disagree": 0, "too_close_to_tell": 150}, "mean_difference": 0.00278, "mean_absolute_difference_as_percent_of_the_mean_size": null, "mean_absolute_difference_in_changes_between_members_as_percent_of_their_mean_size": null}, "RPBE against r²SCAN": {"on_each_member's_sign": {"agree": 0, "disagree": 0, "too_close_to_tell": 18}, "on_each_pair's_order": {"agree": 2, "disagree": 0, "too_close_to_tell": 151}, "mean_difference": -0.00222, "mean_absolute_difference_as_percent_of_the_mean_size": null, "mean_absolute_difference_in_changes_between_members_as_percent_of_their_mean_size": null}}}, {"quantity": "change in the ideal work of separation, in eV for each guest, when the boundary is parted into two free faces, with the guest in its lowest form on or just under either face", "methods_and_checks": ["r²SCAN relaxations, from a learned potential's search, with the other methods as single points on those structures, scaled to their own lattices. They're at 0 K, with one guest in a small periodic cell. In our tests on 14 cases in metals, twice the area moved the lowest segregation energy by 0.04 eV on average (6% of the mean size, and at most 0.20 eV), and the change in the work of separation by 0.05 eV on average (5% of the mean size, and at most 0.39 eV). Harder searches on other potentials found a form over 0.05 eV lower, in the bulk or at the boundary, in none of 40 random cases, and on the faces in 1 of 40. This sort passed its lab check, of the sign of a guest's effect on cohesion in metals. Most of those measurements are loose, and the size of the change is unchecked."], "members": [{"member": "Σ3 (111)[1-10] symmetric tilt boundary", "r²SCAN": 0.02, "PBEsol": 0.02, "RPBE": 0.02}, {"member": "Σ11 (113)[1-10] symmetric tilt boundary", "r²SCAN": -0.03, "PBEsol": -0.03, "RPBE": -0.03}, {"member": "Σ7 (111) twist boundary", "r²SCAN": 0.01, "PBEsol": 0.01, "RPBE": 0.01}, {"member": "Σ3 (112)[1-10] symmetric tilt boundary", "r²SCAN": 0.01, "PBEsol": 0.01, "RPBE": 0.01}, {"member": "Σ9 (114)[1-10] symmetric tilt boundary", "r²SCAN": 0.06, "PBEsol": 0.07, "RPBE": 0.06}, {"member": "Σ9 (111)/(-1-15)[1-10] asymmetric tilt boundary", "r²SCAN": 0.0, "PBEsol": 0.01, "RPBE": 0.0}, {"member": "Σ27 (115)[1-10] symmetric tilt boundary", "r²SCAN": 0.03, "PBEsol": 0.03, "RPBE": 0.02}, {"member": "Σ11 (332)[1-10] symmetric tilt boundary", "r²SCAN": 0.01, "PBEsol": 0.01, "RPBE": 0.01}, {"member": "Σ5 (001) twist boundary", "r²SCAN": -0.03, "PBEsol": -0.03, "RPBE": -0.03}, {"member": "Σ13 (320)[001] symmetric tilt boundary", "r²SCAN": 0.01, "PBEsol": 0.01, "RPBE": 0.02}, {"member": "Σ9 (221)[1-10] symmetric tilt boundary", "r²SCAN": 0.03, "PBEsol": 0.03, "RPBE": 0.03}, {"member": "Σ19 (331)[1-10] symmetric tilt boundary", "r²SCAN": 0.08, "PBEsol": 0.08, "RPBE": 0.06}, {"member": "Σ13 (431)[-111] symmetric tilt boundary", "r²SCAN": -0.01, "PBEsol": -0.01, "RPBE": -0.01}, {"member": "Σ13 (510)[001] symmetric tilt boundary", "r²SCAN": -0.01, "PBEsol": -0.01, "RPBE": -0.01}, {"member": "Σ7 (321)[-111] symmetric tilt boundary", "r²SCAN": -0.01, "PBEsol": 0.0, "RPBE": -0.01}, {"member": "Σ5 (310)[001] symmetric tilt boundary", "r²SCAN": -0.01, "PBEsol": -0.01, "RPBE": -0.01}, {"member": "Σ17 (410)[001] symmetric tilt boundary", "r²SCAN": -0.01, "PBEsol": 0.0, "RPBE": -0.01}, {"member": "Σ5 (210)[001] symmetric tilt boundary", "r²SCAN": 0.01, "PBEsol": 0.01, "RPBE": 0.01}], "agreement": {"margin": 0.05, "all methods": {"on_each_member's_sign": {"agree": 2, "disagree": 0, "too_close_to_tell": 16}, "on_each_pair's_order": {"agree": 18, "disagree": 0, "too_close_to_tell": 135}}, "PBEsol against r²SCAN": {"on_each_member's_sign": {"agree": 2, "disagree": 0, "too_close_to_tell": 16}, "on_each_pair's_order": {"agree": 26, "disagree": 0, "too_close_to_tell": 127}, "mean_difference": 0.00222, "mean_absolute_difference_as_percent_of_the_mean_size": null, "mean_absolute_difference_in_changes_between_members_as_percent_of_their_mean_size": null}, "RPBE against r²SCAN": {"on_each_member's_sign": {"agree": 2, "disagree": 0, "too_close_to_tell": 16}, "on_each_pair's_order": {"agree": 18, "disagree": 0, "too_close_to_tell": 135}, "mean_difference": -0.00111, "mean_absolute_difference_as_percent_of_the_mean_size": null, "mean_absolute_difference_in_changes_between_members_as_percent_of_their_mean_size": null}}}]}